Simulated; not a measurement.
{"material": "Pnnm RuSb₂(101) on I4/mcm BaTe₂(112)", "family": "junctions of semiconductors and insulators", "design": {"substrate": "BaTe2", "film": "RuSb2", "fit": 1}, "method": "One abrupt interface between two stoichiometric slabs in vacuum, at 0 K, with the film strained to the substrate. Indices are on the axes of each space group's standard setting. Each crystal was relaxed beforehand in r²SCAN+rVV10 in VASP. The learned potential PET-MAD ranked its faces and endings, and with D3 chose the arrangement, and but for magnetic metals and some other magnets set the film's thinning and inner displacements and each slab's far face, which DFT holds as they are. r²SCAN+rVV10 in our DFT code (PAW, 480 eV, dipole correction) relaxed up to 6 Å on each side of the interface, and the same atoms of each slab alone, for up to three pairs of endings. The values are those of the pair with the highest work of separation less the cost of its two cuts, which is the potential's less what the bare slabs gain in DFT. Band edges are those of the unstrained bulk crystals in HSE06, plus any spin–orbit shift from r²SCAN in VASP, lined up by the atoms' potentials in each slab's middle, and followed to the interface along any field there.", "check_against_measurements": {"summary": "The valence offsets were compared with published measurements on 103 pairs, whatever face was measured, and the conduction offsets on 40, many of them derived from measured gaps. They were 0.91 and 0.93 eV off (root mean square). Half of the valence offsets were within 0.38 eV, but 19 missed by over 1 eV, and the worst by 3.9 eV. Sorted afterwards, those with a face that is said to be made neutral by a partly filled plane, or with a warning of a field, did no better than predicting no change, and those with a gap of over 6 eV were about 1.2 eV off. The work and the dipole are unchecked. About a fifth of the library was added after this comparison: most of its magnets, ordered alloys and semimetals, every crystal of over 24 atoms, and those with Pr, Nd or a noble gas.", "properties": {"valence offset": {"bar": "missed, with a mean error in a change of 0.92 eV, against a bar of 0.35 and 1.76 for predicting no change", "least_change_taken_as_resolved": "0.95 eV"}, "conduction offset": {"bar": "missed, with a mean error in a change of 0.70 eV, against a bar of 0.35 and 1.42 for predicting no change", "least_change_taken_as_resolved": "0.95 eV"}}}, "warnings": ["Nothing tests how far the two crystals would react in time, or whether this interface could be grown. Other faces, endings or oxygen contents can give very different values."], "caution": "Some of these results are doubtful; see the notes after them.", "substrate": {"formula": "BaTe2", "space_group": "I4/mcm", "lattice_lengths_A": [7.206, 7.206, 8.941], "face": "(112)", "cells_in_the_ending": 1, "outer_planes_before_relaxing": "Te, Ba₂Te₂ at 0.9 Å, Te at 1.8 Å", "on_the_relaxed_bare_face": "each element's outermost atom lies at a depth of 0.0 Å for Te and 1.0 Å for Ba", "hse06_gap_eV": 1.08, "r2scan_rvv10_gap_without_spin_orbit_coupling_eV": 0.75, "spin_orbit_coupling_included": true, "bare_ionisation_energy_eV": 4.09, "bare_electron_affinity_eV": 3.01}, "film": {"formula": "RuSb2", "space_group": "Pnnm", "lattice_lengths_A": [5.96, 6.696, 3.201], "face": "(101)", "cells_in_the_ending": 1, "outer_planes_before_relaxing": "Sb₂, Ru₂ at 0.5 Å, Sb₂ at 1.0 Å, Sb₂ at 2.8 Å", "on_the_relaxed_bare_face": "each element's outermost atom lies at a depth of 0.0 Å for Sb and 0.6 Å for Ru", "note": "The lattice lengths are the unstrained crystal's, and the bare levels the strained film's.", "hse06_gap_eV": 0.52, "r2scan_rvv10_gap_without_spin_orbit_coupling_eV": 0.17, "spin_orbit_coupling_included": true, "bare_ionisation_energy_eV": 4.87, "bare_electron_affinity_eV": 4.35}, "fit": "3 cells of RuSb₂(101) on 2 of BaTe₂(112), with [010] along [11-1], in 138.2 Å² and 228 atoms; the film is strained by +1.2% and +0.4% in the plane and −0.3% along its normal", "values": {"valence_offset_eV": 0.17, "conduction_offset_eV": -0.39, "work_of_separation_J_per_m2": 1.06, "shortest_distance_across_A": 2.65, "interface_dipole_eV": 0.95, "alignment": "straddling (type I), with the lower conduction edge in RuSb₂ and the higher valence edge in RuSb₂"}, "standard_errors": {}, "definitions": {"valence_offset_eV": "The film's valence edge less the substrate's.", "conduction_offset_eV": "The film's conduction edge less the substrate's.", "work_of_separation_J_per_m2": "The energy to part the interface into two relaxed slabs, with the film still strained.", "shortest_distance_across_A": "The shortest distance between an atom of the substrate and one of the film.", "interface_dipole_eV": "How far joining raises the film's levels against the substrate's, from where a common vacuum level puts them."}, "search": ["the learned potential PET-MAD, with D3's dispersion, relaxed 32 placings, and has a work of separation of 0.99 J/m² for this one", "BaTe₂ ends, before relaxing and in one cell of its face, in Te, Ba₂Te₂ at 0.9 Å, Te at 1.8 Å", "RuSb₂ ends, before relaxing and in one cell of its face, in Sb₂, Ru₂ at 0.5 Å, Sb₂ at 1.0 Å, Sb₂ at 2.8 Å"], "other_endings": [], "bonding": "shortest distance across 2.65 Å (Ru–Te, the film's atom first); contacts within 1.17 times their covalent radii and 0.7 Å of both atoms' shortest: Ru–Te 2.9 per nm² at 2.65–2.76 Å, Sb–Te 2.2 per nm² at 2.95–3.04 Å, Sb–Ba 3.6 per nm² at 3.34–3.77 Å, Ru–Ba 1.4 per nm² at 3.36–3.37 Å", "structure": {"cell_A": [[6.779, 0.0, 0.0], [0.0, 20.382, 0.0], [0.0, 0.0, 57.6]], "symbols": "Te Ba Ba Te Te Te Te Ba Ba Te Te Te Te Ba Ba Te Te Te Te Ba Ba Te Te Te Te Ba Ba Te Te Te Te Ba Ba Te Te Te Te Ba Ba Te Te Te Te Ba Ba Te Te Te Te Ba Ba Te Te Te Te Ba Ba Te Te Te Te Ba Ba Te Te Te Te Ba Ba Te Te Te Te Ba Ba Te Te Te Te Ba Ba Te Te Te Sb Sb Ru Ru Sb Sb Sb Sb Ru Ru Sb Sb Sb Sb Ru Ru Sb Sb Sb Sb Ru Ru Sb Sb Sb Sb Ru Ru Sb Sb Sb Sb Ru Ru Sb Sb Sb Sb Ru Ru Sb Sb Sb Sb Ru Ru Sb Sb Sb Sb Ru Ru Sb Sb Sb Sb Ru Ru Sb Sb Sb Sb Ru Ru Sb Sb Sb Sb Ru Ru Sb Sb Sb Sb Ru Ru Sb Sb Sb Sb Ru Ru Sb Sb Sb Sb Ru Ru Sb Sb Sb Sb Ru Ru Sb Sb Sb Sb Ru Ru Sb Sb Sb Sb Ru Ru Sb Sb Sb Sb Ru Ru Sb Sb Sb Sb Ru Ru Sb Sb Sb Sb Ru Ru Sb Sb Sb Sb Ru Ru Sb Sb Sb Sb Ru Ru Sb Sb Sb Sb Ru Ru Sb Sb", "substrate_atoms": 84, "positions_from_the_learned_potential_A": [[5.68, 7.64, 6.63], [1.09, 20.33, 7.7], [1.09, 5.15, 7.7], [4.52, 1.15, 7.55], [4.52, 3.95, 7.55], [3.59, 7.65, 8.45], [1.75, 2.55, 10.0], [4.12, 5.08, 10.94], [4.13, 0.02, 10.94], [0.75, 6.25, 10.97], [0.75, 9.03, 10.97], [6.46, 2.55, 11.88], [4.73, 7.64, 13.4], [0.29, 0.0, 14.32], [0.29, 5.1, 14.32], [3.68, 1.15, 14.32], [3.68, 3.94, 14.32], [2.63, 7.64, 15.24], [0.9, 2.55, 16.76], [3.24, 5.1, 17.68], [3.24, 0.0, 17.68], [6.63, 6.25, 17.68], [6.63, 9.04, 17.68], [5.58, 2.55, 18.6], [3.85, 7.64, 20.12], [6.19, 0.0, 21.04], [6.19, 5.1, 21.04], [2.8, 1.15, 21.04], [2.8, 3.94, 21.04], [1.75, 7.64, 21.96], [0.02, 2.55, 23.48], [2.36, 5.09, 24.42], [2.45, 20.33, 24.37], [5.71, 6.32, 24.35], [5.52, 9.1, 24.45], [4.71, 2.53, 25.36], [2.67, 7.19, 27.29], [5.34, 0.03, 27.82], [5.49, 5.14, 27.61], [1.89, 1.04, 27.77], [1.95, 3.85, 28.16], [6.19, 8.22, 28.53], [5.68, 17.84, 6.63], [1.09, 10.14, 7.7], [1.09, 15.34, 7.7], [4.52, 11.34, 7.55], [4.52, 14.14, 7.55], [3.59, 17.84, 8.45], [1.75, 12.74, 10.0], [4.12, 15.27, 10.94], [4.13, 10.21, 10.94], [0.75, 16.44, 10.97], [0.75, 19.22, 10.97], [6.46, 12.74, 11.88], [4.73, 17.83, 13.4], [0.29, 10.19, 14.32], [0.29, 15.29, 14.32], [3.68, 11.34, 14.32], [3.68, 14.14, 14.32], [2.63, 17.83, 15.24], [0.9, 12.74, 16.76], [3.24, 15.29, 17.68], [3.24, 10.19, 17.68], [6.63, 16.44, 17.68], [6.63, 19.23, 17.68], [5.58, 12.74, 18.6], [3.85, 17.83, 20.12], [6.19, 10.19, 21.04], [6.19, 15.29, 21.04], [2.8, 11.34, 21.04], [2.8, 14.14, 21.04], [1.75, 17.83, 21.96], [0.02, 12.74, 23.48], [2.38, 15.36, 24.35], [2.12, 10.14, 24.3], [5.81, 16.44, 24.44], [5.86, 19.23, 24.45], [4.56, 12.81, 25.14], [3.22, 17.73, 26.83], [4.04, 10.44, 27.47], [5.59, 14.95, 27.74], [0.75, 10.79, 28.4], [2.16, 13.66, 27.51], [0.92, 17.77, 28.39], [0.74, 11.65, 50.97], [6.12, 8.25, 50.97], [5.21, 10.62, 50.43], [1.65, 14.02, 50.43], [2.72, 9.63, 50.22], [4.14, 13.02, 50.22], [0.76, 13.19, 48.2], [6.1, 9.8, 48.2], [5.11, 12.26, 47.72], [1.75, 8.86, 47.72], [2.7, 11.26, 47.26], [4.16, 7.87, 47.26], [0.77, 7.94, 45.44], [6.09, 11.35, 45.44], [5.12, 13.78, 44.93], [1.73, 10.38, 44.93], [2.69, 12.82, 44.42], [4.16, 9.43, 44.42], [0.77, 9.46, 42.63], [6.09, 12.87, 42.63], [5.12, 8.51, 42.12], [1.73, 11.9, 42.12], [2.69, 14.34, 41.61], [4.16, 10.95, 41.61], [0.77, 10.98, 39.82], [6.09, 14.39, 39.82], [5.12, 10.03, 39.31], [1.73, 13.42, 39.31], [2.69, 9.07, 38.8], [4.16, 12.47, 38.8], [0.77, 12.5, 37.01], [6.09, 9.12, 37.0], [5.12, 11.55, 36.5], [1.73, 8.15, 36.49], [2.69, 10.59, 35.98], [4.16, 13.99, 35.99], [0.75, 14.05, 34.18], [6.1, 10.67, 34.2], [5.11, 13.07, 33.72], [1.73, 9.68, 33.71], [2.67, 12.13, 33.21], [4.19, 8.72, 33.24], [0.85, 8.75, 31.38], [6.09, 12.28, 31.31], [5.04, 14.64, 30.99], [1.74, 11.18, 30.93], [2.71, 13.64, 30.36], [4.17, 10.28, 30.74], [0.74, 4.85, 50.97], [6.12, 1.46, 50.97], [5.21, 3.83, 50.43], [1.65, 7.23, 50.43], [2.72, 2.83, 50.22], [4.14, 6.23, 50.22], [0.76, 6.4, 48.2], [6.1, 3.01, 48.2], [5.11, 5.46, 47.72], [1.75, 2.06, 47.72], [2.7, 4.46, 47.26], [4.16, 1.07, 47.26], [0.77, 1.14, 45.44], [6.09, 4.55, 45.44], [5.12, 6.98, 44.93], [1.73, 3.58, 44.93], [2.69, 6.02, 44.42], [4.16, 2.63, 44.42], [0.77, 2.66, 42.63], [6.09, 6.07, 42.63], [5.12, 1.71, 42.12], [1.73, 5.1, 42.12], [2.69, 7.54, 41.61], [4.16, 4.16, 41.61], [0.77, 4.18, 39.82], [6.09, 7.6, 39.82], [5.12, 3.23, 39.31], [1.73, 6.63, 39.31], [2.69, 2.27, 38.8], [4.16, 5.68, 38.8], [0.77, 5.71, 37.01], [6.09, 2.32, 37.0], [5.12, 4.75, 36.5], [1.73, 1.35, 36.49], [2.69, 3.79, 35.98], [4.16, 7.2, 35.99], [0.79, 7.23, 34.18], [6.09, 3.87, 34.19], [5.14, 6.27, 33.66], [1.72, 2.9, 33.69], [2.71, 5.31, 33.13], [4.16, 1.95, 33.25], [0.72, 2.01, 31.33], [6.17, 5.41, 31.29], [5.16, 7.82, 30.93], [1.83, 4.38, 30.83], [2.78, 6.85, 30.26], [4.28, 3.38, 30.44], [0.74, 18.44, 50.97], [6.12, 15.05, 50.97], [5.21, 17.42, 50.43], [1.65, 0.43, 50.43], [2.72, 16.42, 50.22], [4.14, 19.82, 50.22], [0.76, 19.99, 48.2], [6.1, 16.6, 48.2], [5.11, 19.05, 47.72], [1.75, 15.65, 47.72], [2.7, 18.05, 47.26], [4.16, 14.66, 47.26], [0.77, 14.73, 45.44], [6.09, 18.14, 45.44], [5.12, 0.19, 44.93], [1.73, 17.17, 44.93], [2.69, 19.61, 44.42], [4.16, 16.22, 44.42], [0.77, 16.25, 42.63], [6.09, 19.66, 42.63], [5.12, 15.3, 42.12], [1.73, 18.69, 42.12], [2.69, 0.75, 41.61], [4.16, 17.74, 41.61], [0.77, 17.77, 39.82], [6.09, 0.8, 39.82], [5.12, 16.82, 39.31], [1.73, 20.21, 39.31], [2.69, 15.86, 38.8], [4.16, 19.27, 38.8], [0.77, 19.29, 37.01], [6.09, 15.91, 37.0], [5.12, 18.34, 36.5], [1.73, 14.94, 36.49], [2.69, 17.38, 35.98], [4.16, 0.4, 35.99], [0.76, 0.45, 34.18], [6.08, 17.45, 34.19], [5.12, 19.86, 33.71], [1.71, 16.47, 33.68], [2.68, 18.9, 33.22], [4.15, 15.53, 33.22], [0.72, 15.59, 31.29], [6.07, 19.01, 31.3], [5.06, 1.02, 31.04], [1.75, 18.0, 30.93], [2.69, 0.08, 30.5], [4.14, 17.04, 30.45]], "relaxed_positions_A": [[5.68, 7.64, 6.63], [1.09, 20.33, 7.7], [1.09, 5.15, 7.7], [4.52, 1.15, 7.55], [4.52, 3.95, 7.55], [3.59, 7.65, 8.45], [1.75, 2.55, 10.0], [4.12, 5.08, 10.94], [4.13, 0.02, 10.94], [0.75, 6.25, 10.97], [0.75, 9.03, 10.97], [6.46, 2.55, 11.88], [4.73, 7.64, 13.4], [0.29, 0.0, 14.32], [0.29, 5.1, 14.32], [3.68, 1.15, 14.32], [3.68, 3.94, 14.32], [2.63, 7.64, 15.24], [0.9, 2.55, 16.76], [3.24, 5.1, 17.68], [3.24, 0.0, 17.68], [6.63, 6.25, 17.68], [6.63, 9.04, 17.68], [5.58, 2.55, 18.6], [3.85, 7.64, 20.12], [6.19, 0.0, 21.04], [6.19, 5.1, 21.04], [2.8, 1.15, 21.04], [2.8, 3.94, 21.04], [1.75, 7.64, 21.96], [0.02, 2.55, 23.48], [2.35, 5.1, 24.52], [2.47, 20.34, 24.39], [5.71, 6.33, 24.34], [5.47, 9.11, 24.43], [4.73, 2.55, 25.39], [2.58, 7.26, 27.28], [5.35, -0.02, 27.86], [5.49, 5.19, 27.71], [1.9, 1.0, 27.75], [1.94, 3.82, 28.14], [6.01, 8.37, 28.57], [5.68, 17.84, 6.63], [1.09, 10.14, 7.7], [1.09, 15.34, 7.7], [4.52, 11.34, 7.55], [4.52, 14.14, 7.55], [3.59, 17.84, 8.45], [1.75, 12.74, 10.0], [4.12, 15.27, 10.94], [4.13, 10.21, 10.94], [0.75, 16.44, 10.97], [0.75, 19.22, 10.97], [6.46, 12.74, 11.88], [4.73, 17.83, 13.4], [0.29, 10.19, 14.32], [0.29, 15.29, 14.32], [3.68, 11.34, 14.32], [3.68, 14.14, 14.32], [2.63, 17.83, 15.24], [0.9, 12.74, 16.76], [3.24, 15.29, 17.68], [3.24, 10.19, 17.68], [6.63, 16.44, 17.68], [6.63, 19.23, 17.68], [5.58, 12.74, 18.6], [3.85, 17.83, 20.12], [6.19, 10.19, 21.04], [6.19, 15.29, 21.04], [2.8, 11.34, 21.04], [2.8, 14.14, 21.04], [1.75, 17.83, 21.96], [0.02, 12.74, 23.48], [2.37, 15.38, 24.37], [2.06, 10.11, 24.34], [5.79, 16.46, 24.39], [5.86, 19.25, 24.41], [4.52, 12.81, 25.08], [3.15, 17.76, 26.78], [3.92, 10.56, 27.45], [5.61, 14.9, 27.69], [0.68, 10.9, 28.41], [2.18, 13.72, 27.48], [0.87, 17.72, 28.4], [0.76, 11.6, 50.99], [6.13, 8.21, 50.99], [5.23, 10.58, 50.44], [1.67, 13.97, 50.44], [2.74, 9.58, 50.24], [4.16, 12.98, 50.24], [0.78, 13.15, 48.21], [6.12, 9.76, 48.21], [5.12, 12.21, 47.73], [1.76, 8.81, 47.73], [2.72, 11.21, 47.27], [4.17, 7.82, 47.28], [0.79, 7.89, 45.46], [6.1, 11.3, 45.46], [5.14, 13.73, 44.95], [1.75, 10.33, 44.95], [2.71, 12.77, 44.44], [4.18, 9.38, 44.44], [0.79, 9.41, 42.64], [6.1, 12.82, 42.64], [5.14, 8.46, 42.14], [1.75, 11.85, 42.13], [2.71, 14.29, 41.62], [4.18, 10.9, 41.63], [0.79, 10.93, 39.83], [6.1, 14.34, 39.83], [5.14, 9.98, 39.33], [1.75, 13.37, 39.32], [2.71, 9.02, 38.81], [4.18, 12.43, 38.82], [0.79, 12.45, 37.02], [6.1, 9.07, 37.02], [5.14, 11.5, 36.51], [1.75, 8.1, 36.51], [2.71, 10.54, 36.0], [4.18, 13.95, 36.0], [0.75, 14.03, 34.19], [6.11, 10.63, 34.2], [5.13, 13.03, 33.71], [1.75, 9.64, 33.71], [2.68, 12.1, 33.22], [4.18, 8.67, 33.3], [0.84, 8.77, 31.38], [6.15, 12.31, 31.3], [5.06, 14.67, 31.0], [1.78, 11.16, 30.89], [2.73, 13.65, 30.37], [4.19, 10.24, 30.77], [0.76, 4.81, 50.99], [6.13, 1.41, 50.99], [5.23, 3.78, 50.44], [1.67, 7.18, 50.44], [2.74, 2.79, 50.24], [4.16, 6.18, 50.24], [0.78, 6.35, 48.21], [6.12, 2.96, 48.21], [5.12, 5.42, 47.73], [1.76, 2.02, 47.73], [2.72, 4.42, 47.27], [4.17, 1.03, 47.28], [0.79, 1.1, 45.46], [6.1, 4.51, 45.46], [5.14, 6.94, 44.95], [1.75, 3.54, 44.95], [2.71, 5.98, 44.44], [4.18, 2.59, 44.44], [0.79, 2.62, 42.64], [6.1, 6.03, 42.64], [5.14, 1.66, 42.14], [1.75, 5.06, 42.13], [2.71, 7.5, 41.62], [4.18, 4.11, 41.63], [0.79, 4.14, 39.83], [6.1, 7.55, 39.83], [5.14, 3.19, 39.33], [1.75, 6.58, 39.32], [2.71, 2.23, 38.81], [4.18, 5.63, 38.82], [0.79, 5.66, 37.02], [6.1, 2.28, 37.02], [5.14, 4.71, 36.51], [1.75, 1.31, 36.51], [2.71, 3.75, 36.0], [4.18, 7.15, 36.0], [0.8, 7.19, 34.19], [6.1, 3.81, 34.2], [5.16, 6.22, 33.67], [1.73, 2.85, 33.7], [2.73, 5.27, 33.15], [4.15, 1.89, 33.27], [0.74, 2.04, 31.34], [6.22, 5.44, 31.28], [5.17, 7.81, 31.02], [1.85, 4.38, 30.85], [2.8, 6.84, 30.29], [4.28, 3.39, 30.47], [0.76, 18.39, 50.99], [6.13, 15.0, 50.99], [5.23, 17.37, 50.44], [1.67, 0.39, 50.44], [2.74, 16.37, 50.24], [4.16, 19.77, 50.24], [0.78, 19.94, 48.21], [6.12, 16.55, 48.21], [5.12, 19.01, 47.73], [1.76, 15.61, 47.73], [2.72, 18.01, 47.27], [4.17, 14.61, 47.28], [0.79, 14.68, 45.46], [6.1, 18.1, 45.46], [5.14, 0.14, 44.95], [1.75, 17.12, 44.95], [2.71, 19.57, 44.44], [4.18, 16.18, 44.44], [0.79, 16.21, 42.64], [6.1, 19.62, 42.64], [5.14, 15.25, 42.14], [1.75, 18.65, 42.13], [2.71, 0.7, 41.62], [4.18, 17.7, 41.63], [0.79, 17.73, 39.83], [6.1, 0.76, 39.83], [5.14, 16.77, 39.33], [1.75, 20.17, 39.32], [2.71, 15.81, 38.81], [4.18, 19.22, 38.82], [0.79, 19.25, 37.02], [6.1, 15.86, 37.02], [5.14, 18.3, 36.51], [1.75, 14.89, 36.51], [2.71, 17.33, 36.0], [4.18, 0.36, 36.0], [0.77, 0.42, 34.19], [6.08, 17.41, 34.2], [5.12, 19.81, 33.7], [1.72, 16.43, 33.7], [2.69, 18.87, 33.22], [4.14, 15.49, 33.24], [0.73, 15.63, 31.3], [6.12, 19.04, 31.3], [5.09, 1.05, 31.04], [1.77, 17.99, 30.92], [2.71, 0.08, 30.49], [4.18, 17.02, 30.41]], "largest_force_eV_per_A": 0.078}, "notes_on_the_results": {"warnings": ["Alone, the slab of RuSb₂ has states deep in its gap, as a face that isn't fully reconstructed does. Its bare levels, the dipole and the work may therefore be far from a real surface's, and so may the line-up where the crystals hardly bond.", "The joined cell has next to no gap in r²SCAN, so the offsets depend on how the states there are filled.", "The joined cell has rearranged, moving an atom of Te in BaTe₂ by 1.8 Å, and another search could end elsewhere."]}, "run_times": ["structure search with the learned potential PET-MAD and D3 (228 atoms): 471 s on 16 vCPUs (AMD EPYC).", "r²SCAN+rVV10 potentials and edges of a bulk crystal in our DFT code, 2 runs (6 atoms): 5 to 13 s each on 16 vCPUs (AMD EPYC, Intel Xeon).", "HSE06 band edges of a bulk crystal in our DFT code, 2 runs (6 atoms): 25 to 38 s each on 16 vCPUs (AMD EPYC, Intel Xeon).", "r²SCAN+rVV10 relaxation of a slab in our DFT code (228 atoms): 1,996 s on 60 vCPUs (AMD EPYC).", "r²SCAN+rVV10 single point of a slab in our DFT code (228 atoms): 708 s on 60 vCPUs (Intel Xeon).", "r²SCAN+rVV10 relaxation of a slab in our DFT code, 2 runs (84 to 144 atoms): 252 to 765 s each on 16 vCPUs (AMD EPYC, Intel Xeon).", "r²SCAN+rVV10 single point of a slab in our DFT code, 2 runs (84 to 144 atoms): 74 to 356 s each on 16 vCPUs (AMD EPYC, Intel Xeon)."]}